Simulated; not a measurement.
{"formula": "Fr2TaOCl5", "space_group": "I4mm", "property": "band gap", "method": {"name": "HSE06, without phonons or spin–orbit coupling, but for the values that name the coupling", "program": "dft"}, "notes": ["The change that spin–orbit coupling makes to the gap is from HSE06 made self-consistent with it.", "Coordinates of k are in the reciprocal axes of the conventional cell.", "The remaining notes are on the crystal's structure and ground state.", "Nearly all the compounds of Fr from which the hull is built are copies of like elements' compounds, so a missing competing phase is likelier than usual."], "structure": {"cell": {"a": 7.059, "c": 10.868}, "sites": [["Fr", "4b", 0, 0.5, 0], ["Ta", "2a", 0, 0, 0.2298], ["O", "2a", 0, 0, 0.0697], ["Cl", "2a", 0, 0, 0.4729], ["Cl", "8c", 0.2403, 0.2403, 0.2504]], "relaxed_in": "r²SCAN+rVV10", "starting_structure": "a guess, made by putting other elements into another crystal's structure, with its cell estimated from like compounds, by learned potentials and a fit to DFT's volumes"}, "values": {"band_gap_eV": 4.06, "gap_type": "indirect", "valence_top_at": "Γ", "conduction_bottom_at": "zone-boundary point k = (0, 0, 1)", "least_direct_gap_eV": 4.13, "least_direct_gap_at": "Γ", "band_gap_with_spin_orbit_eV": 3.97, "least_direct_gap_with_spin_orbit_eV": 4.05}, "ground_state": {"method": "r²SCAN+rVV10", "program": "dft", "energy_above_hull_meV_per_atom": 0, "band_gap_eV": 3.11, "band_gap_with_spin_orbit_eV": 3.03, "magnetic_order": "none"}, "notes_on_the_results": {"on_the_method": {"known_error": "In our tests on 35 oxides of early transition metals to which it gave over 4 eV, HSE06's gap was always wider than the measured one, mostly an edge of absorption, by 1.0 eV on average."}}, "run_times": {"this_property": ["HSE06 single point with band energies (9 atoms, 3×3×3 k-mesh, bands at 6 k-points): 10 s on 16 vCPUs (AMD EPYC).", "HSE06 single point (9 atoms, 16 k-points): 5 s on 16 vCPUs (AMD EPYC).", "HSE06+SOC single point (9 atoms, 16 k-points): 1.7 min on 32 vCPUs (Intel Xeon).", "Together these used 59 vCPU-minutes."]}}